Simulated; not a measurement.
{"material": "Pm-3n Nb₃Te(110) on Cmc2₁ Gd₃GaO₆(110)", "family": "metals on semiconductors and insulators", "design": {"substrate": "Gd3GaO6", "film": "Nb3Te", "fit": 1}, "method": "One abrupt interface between two stoichiometric slabs in vacuum, at 0 K, with the film strained to the substrate. Indices are on the axes of each space group's standard setting. Each crystal was relaxed beforehand in r²SCAN+rVV10 in VASP. The learned potential PET-MAD ranked its faces and endings, and with D3 chose the arrangement, and but for magnetic metals and some other magnets set the film's thinning and inner displacements and each slab's far face, which DFT holds as they are. r²SCAN+rVV10 in our DFT code (PAW, 480 eV, dipole correction) relaxed up to 6 Å on each side of the interface, and the same atoms of each slab alone, for up to three pairs of endings. The values are those of the pair with the highest work of separation less the cost of its two cuts, which is the potential's less what the bare slabs gain in DFT. Band edges are those of the unstrained bulk crystals in HSE06, plus any spin–orbit shift from r²SCAN in VASP, lined up by the atoms' potentials in each slab's middle, and followed to the interface along any field there.", "check_against_measurements": {"summary": "The barriers were compared with published measurements on 249 pairs, whatever face was measured and with a pair's two barriers related by its measured gap, and were 0.45 eV off for electrons and 0.53 for holes (root mean square), with the largest misses on wide gaps. Their differences between two substrates under one metal beat predicting none, though for electrons only narrowly without the gaps of over 5 eV, but those between two metals on one substrate didn't: they were 0.44 eV off against 0.38, though 70% of those measured at 0.2 eV or more had the right sign. The works were compared with those of 62 pairs, mostly from liquid drops on ceramics or glass and then raised by 28% (the median by which the solid metals' calculated surface energies exceed their liquids' measured surface tensions), and were 0.76 J/m² too high on average, most of all on nitrides, SiC and diamond, and their differences were worse than predicting none (1.04 against 0.54 J/m²). The dipole is unchecked. Where two metals' barriers were calculated to differ by 0.65 eV or more, the measured difference was typically a third of that, so a ranking of metals is the calculation's, and may not hold in real contacts. The 25 electron barriers that were calculated at 0.6 eV or less, with 1.5 eV or more for holes, were 0.5 eV too low on average. About a fifth of the library was added after this comparison: most of its magnets, ordered alloys and semimetals, every crystal of over 24 atoms, and those with Pr, Nd or a noble gas. Eleven electron barriers with those metals, seven of them Cr's, were then 0.77 eV off, or 0.43 without Cr on BN, which was 2.2 eV too low. Three more were stopped unfinished.", "properties": {"electron barrier": {"bar": "missed, with an error in a change of substrate of 0.63 eV, against a bar of 0.40 and 1.31 for predicting no change", "least_change_taken_as_resolved": "0.65 eV"}, "hole barrier": {"bar": "missed, with an error in a change of substrate of 0.80 eV, against a bar of 0.40 and 1.71 for predicting no change", "least_change_taken_as_resolved": "0.8 eV"}}, "failed": {"a barrier's change between two metals on one substrate": "an error of 0.44 eV, against a bar of 0.40 and 0.38 for predicting no change", "work of separation": "an error in a change of 1.04 J/m², against a bar of 0.45 and 0.54 for predicting no change"}}, "known_limit": "Against measurements of liquid metals on crystals with a gap, this method's works of separation did worse than predicting no change. They are those of ideal, clean faces, and can be many times the measured ones, above all on diamond, SiC and nitrides. Where our DFT code holds a lanthanide's 4f shell in the core, it uses pslibrary's PAW files with an added f projector. That projector was set by agreement with VASP, so a repeat in VASP isn't wholly independent.", "warnings": ["The 4f electrons of Gd are held in the core, as for a trivalent atom, by pslibrary's PAW files with an added f projector that was set by agreement with VASP.", "Nothing tests how far the two crystals would react in time, or whether this interface could be grown. Other faces, endings or oxygen contents can give very different values."], "substrate": {"formula": "Gd3GaO6", "space_group": "Cmc2_1", "lattice_lengths_A": [8.907, 11.164, 5.448], "face": "(110)", "cells_in_the_ending": 1, "outer_planes_before_relaxing": "O, GdO at 0.4 Å, GaO at 1.2 Å, GdO at 1.9 Å", "on_the_relaxed_bare_face": "each element's outermost atom lies at a depth of 0.0 Å for O, 0.2 Å for Gd and 0.7 Å for Ga", "hse06_gap_eV": 5.33, "r2scan_rvv10_gap_without_spin_orbit_coupling_eV": 4.24, "spin_orbit_coupling_included": true, "bare_ionisation_energy_eV": 6.18, "bare_electron_affinity_eV": 0.85}, "film": {"formula": "Nb3Te", "space_group": "Pm-3n", "lattice_lengths_A": [5.254, 5.254, 5.254], "face": "(110)", "cells_in_the_ending": 1, "outer_planes_before_relaxing": "Nb₂, Nb₂ at 0.9 Å, Nb₂ at 1.9 Å, Te₂ at 2.8 Å", "on_the_relaxed_bare_face": "each element's outermost atom lies at a depth of 0.0 Å for Nb and 2.7 Å for Te", "note": "The lattice lengths are the unstrained crystal's, and the bare levels the strained film's.", "bare_work_function_eV": 3.66}, "fit": "1 cell of Nb₃Te(110) on 1 of Gd₃GaO₆(110), with [001] along [001], in 38.9 Å² and 92 atoms; the film is strained by +3.7% and −3.9% in the plane and +0.7% along its normal", "values": {"electron_barrier_eV": 1.29, "hole_barrier_eV": 4.03, "work_of_separation_J_per_m2": 2.1, "shortest_distance_across_A": 2.03, "interface_dipole_eV": 1.52}, "standard_errors": {}, "definitions": {"electron_barrier_eV": "The substrate's conduction edge less the Fermi level.", "hole_barrier_eV": "The Fermi level less the substrate's valence edge.", "work_of_separation_J_per_m2": "The energy to part the interface into two relaxed slabs, with the film still strained.", "shortest_distance_across_A": "The shortest distance between an atom of the substrate and one of the film.", "interface_dipole_eV": "How far joining raises the film's levels against the substrate's, from where a common vacuum level puts them."}, "search": ["the learned potential PET-MAD, with D3's dispersion, relaxed 32 placings of 3 pairs of endings, and has a work of separation of 2.23 J/m² for this one", "Gd₃GaO₆ ends, before relaxing and in one cell of its face, in O, GdO at 0.4 Å, GaO at 1.2 Å, GdO at 1.9 Å", "Nb₃Te ends, before relaxing and in one cell of its face, in Nb₂, Nb₂ at 0.9 Å, Nb₂ at 1.9 Å, Te₂ at 2.8 Å", "the potential has no spin, and was given Y in place of Gd"], "other_endings": ["in the same DFT with Nb₃Te ending in Te, Nb₂ at 0.9 Å, Nb₂ at 1.9 Å, Nb₂ at 2.8 Å (the cut goes through a plane of Te₂, and leaves it partly filled, with Te), which ranks 0.50 J/m² behind: electron barrier 1.40 eV, hole barrier 3.92 eV, dipole +1.69 eV and work of separation 1.63 J/m², with a bare work function of 3.94 eV for Nb₃Te and Nb–O nearest across (its joined cell's furthest atom, of O, moved 1.60 Å; less sure, for a rearranged joined cell)", "in the same DFT with Nb₃Te ending in Te₂, Nb₂ at 0.9 Å, Nb₂ at 1.9 Å, Nb₂ at 2.8 Å, which ranks 1.39 J/m² behind: electron barrier 2.05 eV, hole barrier 3.28 eV, dipole +1.18 eV and work of separation 0.72 J/m², with a bare work function of 4.08 eV for Nb₃Te and Nb–O nearest across (its joined cell's furthest atom, of O, moved 0.35 Å)"], "bonding": "shortest distance across 2.03 Å (Nb–O, the film's atom first); contacts within 1.17 times their covalent radii and 0.7 Å of both atoms' shortest: Nb–O 5.1 per nm² at 2.03–2.09 Å, Nb–Gd 5.1 per nm² at 3.24–3.48 Å", "structure": {"cell_A": [[5.448, 0.0, 0.0], [0.0, 7.141, 0.0], [0.0, 0.0, 50.4]], "symbols": "O Gd O Ga O Gd O O Gd O O Gd O O Gd O Ga O Gd O O Gd O Ga O Gd O O Gd O O Gd O O Gd O Ga O Gd O O Gd O Ga O Gd O O Gd O O Gd O O Gd O Ga O Gd O Te Te Nb Nb Nb Nb Nb Nb Te Te Nb Nb Nb Nb Nb Nb Te Te Nb Nb Nb Nb Nb Nb Te Te Nb Nb Nb Nb Nb Nb", "substrate_atoms": 60, "positions_from_the_learned_potential_A": [[1.18, 6.86, 7.45], [0.46, 4.82, 7.73], [1.3, 2.86, 7.7], [0.49, 1.28, 8.18], [4.15, 1.4, 8.5], [2.95, 6.75, 9.08], [4.21, 4.8, 8.97], [1.55, 5.0, 9.54], [2.77, 3.04, 9.61], [1.46, 1.11, 9.85], [4.15, 6.88, 10.96], [0.01, 4.86, 11.14], [4.22, 2.96, 11.34], [1.49, 3.22, 11.63], [0.26, 1.37, 11.74], [1.31, 6.47, 12.35], [3.14, 6.65, 12.49], [4.1, 5.17, 13.1], [2.97, 3.18, 13.22], [3.89, 0.85, 13.56], [1.17, 1.53, 14.1], [0.24, 6.34, 14.44], [1.37, 4.36, 14.56], [0.41, 2.87, 15.17], [4.04, 3.08, 15.34], [2.97, 1.04, 15.9], [4.21, 6.31, 16.09], [1.48, 6.58, 16.3], [2.72, 4.66, 16.59], [1.37, 2.61, 16.75], [4.1, 1.36, 17.87], [5.44, 6.45, 18.03], [4.21, 4.53, 18.31], [1.48, 4.8, 18.53], [0.24, 2.93, 18.71], [1.32, 0.89, 19.28], [3.14, 1.1, 19.45], [4.1, 6.75, 20.06], [2.97, 4.77, 20.18], [3.89, 2.44, 20.52], [1.17, 3.12, 21.06], [0.24, 0.79, 21.4], [1.37, 5.94, 21.52], [0.39, 4.47, 22.08], [4.02, 4.65, 22.3], [2.95, 2.6, 22.78], [4.2, 0.75, 23.0], [1.49, 1.02, 23.26], [2.71, 6.25, 23.5], [1.36, 4.21, 23.67], [4.09, 2.89, 24.74], [0.01, 0.91, 24.93], [4.21, 6.16, 25.2], [1.45, 6.36, 25.51], [0.17, 4.45, 25.5], [1.24, 2.49, 26.1], [3.02, 2.65, 26.23], [4.11, 1.3, 26.99], [2.98, 6.49, 27.03], [3.44, 4.23, 27.11], [5.25, 4.47, 42.95], [2.52, 0.94, 42.95], [2.53, 5.26, 41.98], [5.24, 0.16, 41.98], [1.17, 2.7, 41.01], [3.89, 2.71, 41.02], [2.53, 7.14, 40.19], [5.25, 5.41, 40.19], [5.25, 0.92, 39.21], [2.53, 4.49, 39.21], [2.53, 1.79, 38.3], [5.25, 3.62, 38.3], [1.17, 6.27, 37.36], [3.89, 6.27, 37.36], [2.53, 3.61, 36.43], [5.25, 1.79, 36.43], [5.25, 4.49, 35.49], [2.53, 0.92, 35.49], [2.52, 5.36, 34.55], [5.25, 0.04, 34.55], [1.17, 2.7, 33.66], [3.9, 2.7, 33.63], [2.54, 0.06, 32.68], [5.24, 5.36, 32.68], [5.31, 0.99, 31.77], [2.47, 4.43, 31.81], [2.53, 1.81, 30.66], [5.25, 3.59, 30.67], [1.15, 6.27, 30.01], [3.87, 6.29, 30.13], [2.91, 4.01, 29.03], [4.91, 1.42, 28.91]], "relaxed_positions_A": [[1.18, 6.86, 7.45], [0.46, 4.82, 7.73], [1.3, 2.86, 7.7], [0.49, 1.28, 8.18], [4.15, 1.4, 8.5], [2.95, 6.75, 9.08], [4.21, 4.8, 8.97], [1.55, 5.0, 9.54], [2.77, 3.04, 9.61], [1.46, 1.11, 9.85], [4.15, 6.88, 10.96], [0.01, 4.86, 11.14], [4.22, 2.96, 11.34], [1.49, 3.22, 11.63], [0.26, 1.37, 11.74], [1.31, 6.47, 12.35], [3.14, 6.65, 12.49], [4.1, 5.17, 13.1], [2.97, 3.18, 13.22], [3.89, 0.85, 13.56], [1.17, 1.53, 14.1], [0.24, 6.34, 14.44], [1.37, 4.36, 14.56], [0.41, 2.87, 15.17], [4.04, 3.08, 15.34], [2.97, 1.04, 15.9], [4.21, 6.31, 16.09], [1.48, 6.58, 16.3], [2.72, 4.66, 16.59], [1.37, 2.61, 16.75], [4.1, 1.36, 17.87], [5.44, 6.45, 18.03], [4.21, 4.53, 18.31], [1.48, 4.8, 18.53], [0.24, 2.93, 18.71], [1.32, 0.89, 19.28], [3.14, 1.1, 19.45], [4.1, 6.75, 20.06], [2.97, 4.77, 20.18], [3.89, 2.44, 20.52], [1.17, 3.12, 21.06], [0.24, 0.79, 21.4], [1.37, 5.94, 21.52], [0.41, 4.46, 22.13], [4.04, 4.67, 22.3], [2.96, 2.62, 22.84], [4.2, 0.76, 23.03], [1.49, 1.0, 23.27], [2.71, 6.23, 23.57], [1.34, 4.21, 23.72], [4.11, 2.94, 24.79], [0.02, 0.93, 24.98], [4.21, 6.19, 25.28], [1.46, 6.36, 25.55], [0.18, 4.48, 25.71], [1.29, 2.46, 26.14], [3.06, 2.69, 26.31], [4.15, 1.36, 27.09], [2.96, 6.56, 27.12], [3.46, 4.27, 27.17], [5.33, 4.46, 43.03], [2.6, 0.93, 43.03], [2.61, 5.25, 42.07], [5.32, 0.14, 42.06], [1.24, 2.69, 41.09], [3.97, 2.69, 41.1], [2.6, 7.13, 40.27], [5.33, 5.4, 40.27], [5.33, 0.91, 39.29], [2.61, 4.47, 39.29], [2.6, 1.78, 38.38], [5.33, 3.61, 38.38], [1.24, 6.26, 37.44], [3.97, 6.26, 37.44], [2.6, 3.6, 36.51], [5.33, 1.78, 36.51], [5.33, 4.48, 35.57], [2.61, 0.91, 35.57], [2.6, 5.35, 34.63], [5.33, 0.03, 34.63], [1.24, 2.69, 33.73], [3.97, 2.69, 33.71], [2.62, 0.06, 32.77], [5.33, 5.34, 32.76], [5.36, 0.96, 31.84], [2.6, 4.43, 31.88], [2.59, 1.81, 30.74], [5.38, 3.57, 30.77], [1.21, 6.23, 30.11], [3.96, 6.28, 30.19], [2.98, 4.02, 29.12], [4.97, 1.43, 29.01]], "largest_force_eV_per_A": 0.07}, "run_times": ["structure search with the learned potential PET-MAD and D3 (92 atoms): 228 s on 16 vCPUs (Intel Xeon).", "r²SCAN+rVV10 potentials and edges of a bulk crystal in our DFT code (20 atoms): 8 s on 16 vCPUs (AMD EPYC).", "HSE06 band edges of a bulk crystal in our DFT code (20 atoms): 67 s on 60 vCPUs (AMD EPYC).", "r²SCAN+rVV10 relaxation of a slab in our DFT code, 4 runs (60 to 92 atoms): 90 to 1,155 s each on 16 vCPUs (AMD EPYC).", "r²SCAN+rVV10 single point of a slab in our DFT code, 4 runs (60 to 92 atoms): 165 to 1,352 s each on 16 vCPUs (Intel Xeon).", "r²SCAN+rVV10 relaxation of a slab in our DFT code, 3 runs (32 atoms): 25 to 30 s each on 16 vCPUs (AMD EPYC).", "r²SCAN+rVV10 single point of a slab in our DFT code, 3 runs (32 atoms): 37 to 61 s each on 16 vCPUs (Intel Xeon)."]}